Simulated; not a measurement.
{"material": "amorphous Si₇₁La₂₉ oxynitride with 28% N", "family": "silicate, aluminate and oxynitride glasses", "design": {"Al": 0, "Mg": 0, "Sr": 0, "La": 29, "Y": 0, "Sc": 0, "Ta": 0, "Ti": 0, "nitrogen": 28}, "nominal_atomic_percent": {"Si": 27.02, "La": 11.04, "O": 44.59, "N": 17.34}, "method": "One small cell of this glass, which a learned potential quenched from the melt. r²SCAN in the DFT code relaxed the atoms without spin, in a cell whose volume the potential had set, and HSE06 was run on the result. A gap lies between a cell's highest filled and lowest empty levels at Γ, so tail and defect states count. The formation energy is from the elements' crystals and O₂ and N₂ molecules, with no correction. The quench is many orders of magnitude faster than any real melt's, and the glass has no hydrogen or pores, so a deposited film may be denser or lighter. This composition may crystallise, unmix or lose nitrogen when it is really melted.", "check_against_measurements": "None of these values has been checked against measurements.", "atoms_in_the_cell": {"La": 9, "N": 15, "O": 37, "Si": 23}, "shows_crystalline_order": false, "formation_energy_ev_per_atom": -2.554, "r2scan_gap_ev": 3.302, "hse06_gap_ev": 4.388, "relaxation": {"converged": true, "steps": 11, "energy_change_ev": -0.175, "largest_force_left_ev_per_angstrom": 0.034}, "structure_from_the_learned_potential": {"cubic_cell_side_angstrom": 10.511, "positions_angstrom": {"La": [[4.818, 7.368, 2.623], [9.554, 3.459, 7.512], [3.647, 9.359, 7.624], [1.214, 9.16, 1.28], [0.154, 4.96, 0.694], [6.879, 3.526, 1.271], [2.093, 1.862, 9.593], [9.121, 2.183, 4.111], [0.082, 8.051, 5.841]], "N": [[5.846, 5.121, 6.144], [9.202, 5.908, 8.843], [6.671, 6.08, 3.686], [5.382, 9.738, 9.616], [9.976, 8.683, 8.118], [6.672, 3.314, 3.844], [6.002, 0.643, 4.539], [10.285, 1.187, 8.746], [4.533, 2.228, 2.451], [5.657, 1.067, 7.501], [2.865, 1.433, 7.23], [5.654, 7.698, 7.93], [4.642, 4.818, 1.261], [6.159, 5.206, 9.346], [8.704, 4.59, 5.203]], "O": [[1.205, 6.734, 8.03], [0.851, 5.606, 4.669], [8.145, 5.349, 0.717], [7.133, 8.734, 3.439], [10.083, 0.199, 0.668], [7.704, 0.86, 9.658], [5.352, 1.649, 10.48], [0.737, 10.398, 6.639], [3.18, 9.005, 3.043], [3.576, 6.082, 4.401], [3.298, 5.856, 6.904], [2.33, 3.348, 0.831], [5.553, 10.251, 2.02], [9.92, 4.334, 2.827], [0.708, 9.217, 3.78], [4.922, 7.265, 0.089], [3.292, 5.645, 9.468], [7.796, 7.469, 5.742], [3.102, 0.429, 0.837], [8.153, 1.433, 6.056], [9.205, 2.769, 0.189], [2.37, 0.551, 4.703], [4.623, 3.492, 7.915], [0.534, 2.321, 5.702], [4.498, 2.572, 5.393], [9.295, 6.902, 3.784], [2.456, 8.589, 5.657], [1.435, 4.154, 8.402], [0.333, 7.316, 10.494], [1.854, 6.344, 2.302], [6.947, 9.588, 6.439], [1.772, 9.867, 9.038], [2.685, 4.034, 3.268], [5.129, 7.668, 5.517], [7.377, 3.556, 7.737], [7.967, 0.742, 2.701], [7.373, 7.617, 10.058]], "Si": [[6.113, 0.675, 9.266], [6.975, 4.743, 4.759], [5.377, 2.228, 4.051], [6.739, 10.348, 3.181], [9.78, 5.31, 4.115], [2.185, 5.535, 3.642], [6.443, 8.056, 6.529], [4.709, 5.628, 10.275], [0.307, 10.138, 8.261], [4.573, 0.883, 1.307], [9.287, 1.206, 10.158], [1.637, 1.186, 6.047], [4.375, 2.164, 6.974], [2.257, 9.469, 4.282], [10.319, 7.231, 8.931], [6.748, 0.646, 6.156], [3.537, 3.642, 1.904], [6.026, 4.397, 7.766], [7.772, 6.027, 9.782], [4.477, 6.136, 5.815], [7.705, 7.305, 4.088], [5.919, 8.168, 9.519], [2.312, 5.505, 8.174]]}}, "structure_relaxed_by_dft": {"cubic_cell_side_angstrom": 10.511, "positions_angstrom": {"La": [[4.713, 7.339, 2.65], [9.567, 3.453, 7.512], [3.737, 9.428, 7.61], [1.21, 9.184, 1.235], [0.1, 4.907, 0.617], [6.83, 3.6, 1.376], [2.027, 1.843, 9.602], [9.143, 2.146, 4.124], [0.136, 8.026, 5.813]], "N": [[5.875, 5.091, 6.189], [9.216, 5.878, 8.886], [6.66, 6.04, 3.67], [5.462, 9.747, 9.53], [9.982, 8.649, 8.088], [6.666, 3.29, 3.893], [5.913, 0.627, 4.544], [10.264, 1.155, 8.649], [4.521, 2.254, 2.46], [5.668, 1.129, 7.518], [2.88, 1.432, 7.226], [5.639, 7.618, 7.966], [4.63, 4.827, 1.267], [6.167, 5.226, 9.369], [8.707, 4.588, 5.211]], "O": [[1.186, 6.685, 8.018], [0.832, 5.624, 4.611], [8.129, 5.36, 0.738], [7.083, 8.725, 3.448], [10.16, 0.285, 0.635], [7.732, 0.931, 9.718], [5.374, 1.667, 10.493], [0.773, 10.368, 6.601], [3.202, 9.089, 3.017], [3.611, 5.974, 4.445], [3.284, 5.778, 6.921], [2.345, 3.35, 0.805], [5.557, 10.275, 1.995], [9.883, 4.354, 2.799], [0.71, 9.246, 3.737], [4.942, 7.292, 0.124], [3.281, 5.681, 9.493], [7.759, 7.466, 5.746], [3.127, 0.432, 0.803], [8.137, 1.317, 6.021], [9.423, 2.831, 0.032], [2.359, 0.58, 4.683], [4.615, 3.511, 7.962], [0.54, 2.323, 5.714], [4.485, 2.636, 5.412], [9.264, 6.917, 3.788], [2.449, 8.59, 5.592], [1.442, 4.129, 8.451], [0.365, 7.317, 10.475], [2.089, 6.492, 2.375], [6.76, 9.554, 6.47], [1.759, 9.872, 9.028], [2.614, 4.032, 3.235], [5.083, 7.612, 5.544], [7.374, 3.505, 7.793], [7.949, 0.723, 2.743], [7.412, 7.627, 10.05]], "Si": [[6.16, 0.721, 9.285], [6.975, 4.732, 4.789], [5.343, 2.225, 4.072], [6.698, 10.347, 3.195], [9.749, 5.314, 4.094], [2.209, 5.543, 3.654], [6.396, 7.988, 6.549], [4.708, 5.66, 10.283], [0.312, 10.109, 8.202], [4.575, 0.91, 1.309], [9.344, 1.242, 10.09], [1.644, 1.19, 6.041], [4.371, 2.205, 6.992], [2.25, 9.506, 4.246], [10.32, 7.212, 8.922], [6.693, 0.618, 6.151], [3.508, 3.651, 1.898], [6.045, 4.376, 7.818], [7.773, 6.031, 9.797], [4.481, 6.07, 5.86], [7.661, 7.296, 4.093], [5.956, 8.163, 9.526], [2.307, 5.476, 8.201]]}}, "run_times": ["a learned potential's quench at 7 K/ps in LAMMPS, 4 melts to a run, 4 runs (399 to 402 atoms): 2,956 to 4,555 s each on 4 vCPUs (AMD EPYC, Intel Xeon).", "a learned potential's quench of 6 small cells in LAMMPS (79 atoms): 236 s on 4 vCPUs (AMD EPYC).", "r²SCAN relaxation, 6 runs (79 to 84 atoms): 36 to 100 s each on 16 vCPUs (AMD EPYC, Intel Xeon).", "r²SCAN single point, 6 runs (79 to 84 atoms): 7 to 16 s each on 16 vCPUs (AMD EPYC).", "HSE06 single point, 6 runs (79 to 84 atoms): 17 to 37 s each on 16 vCPUs (AMD EPYC, Intel Xeon)."]}